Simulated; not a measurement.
{"material": "amorphous Sb₂₂Si₁₃Ge₁₂Se₃₂.₉S₂₀.₁", "family": "chalcogenide glasses", "design": {"Ge": 12, "As": 0, "Sb": 22, "Si": 13, "Ga": 0, "chalcogens": {"Se": 62, "S": 38}}, "nominal_atomic_percent": {"Sb": 22, "Si": 13, "Ge": 12, "Se": 32.86, "S": 20.14}, "method": "One small cell of this glass, which a learned potential quenched from the melt. r²SCAN-D3 in the DFT code relaxed the atoms without spin, in a cell whose volume the potential had set, and HSE06 was run on the result. A gap lies between a cell's highest filled and lowest empty levels at Γ. The gap without tail states leaves about four orbitals per hundred atoms out of each band. The formation energy is from the elements' crystals, with no correction. The quench is many orders of magnitude faster than any real melt's, and the glass has no hydrogen or pores, so a deposited film may be denser or lighter. This composition may crystallise or unmix when it is really melted. In tests r²SCAN-D3 lowered the potential's resting cells by 20 to 75 meV/atom, so the potential's structures are approximate.", "check_against_measurements": "None of these values has been checked against measurements.", "atoms_in_the_cell": {"Ge": 10, "S": 16, "Sb": 18, "Se": 27, "Si": 11}, "shows_crystalline_order": false, "formation_energy_ev_per_atom": -0.276, "r2scan_gap_ev": 1.047, "r2scan_gap_without_tail_states_ev": 1.75, "hse06_gap_ev": 1.378, "hse06_gap_without_tail_states_ev": 2.143, "relaxation": {"converged": true, "steps": 17, "energy_change_ev": -2.398, "largest_force_left_ev_per_angstrom": 0.069}, "structure_from_the_learned_potential": {"cubic_cell_side_angstrom": 13.461, "positions_angstrom": {"Ge": [[6.807, 5.679, 3.46], [7.815, 3.913, 13.11], [0.446, 9.42, 7.697], [5.545, 2.192, 11.053], [8.092, 1.531, 10.348], [9.511, 1.028, 8.223], [11.964, 11.581, 5.981], [2.025, 4.033, 10.791], [8.404, 13.18, 12.061], [9.219, 3.448, 5.606]], "S": [[5.625, 1.36, 4.683], [6.373, 12.119, 11.994], [2.554, 1.51, 2.909], [6.037, 13.451, 7.945], [3.717, 7.307, 11.179], [9.292, 3.018, 11.554], [4.157, 8.59, 3.662], [2.111, 6.926, 1.736], [8.1, 0.223, 0.818], [9.644, 7.605, 2.813], [10.424, 5.255, 8.679], [7.458, 6.821, 9.431], [5.505, 7.897, 6.64], [4.869, 12.465, 1.79], [6.508, 6.627, 1.371], [8.898, 1.286, 6.066]], "Sb": [[8.649, 3.709, 2.958], [0.129, 0.238, 6.826], [1.334, 3.361, 3.998], [0.514, 9.518, 11.856], [10.808, 5.459, 2.146], [12.747, 10.917, 9.567], [12.88, 3.834, 11.376], [13.249, 3.823, 0.774], [12.026, 1.948, 8.498], [13.256, 7.883, 4.705], [11.583, 4.185, 6.703], [11.497, 1.559, 0.797], [2.091, 1.153, 12.797], [7.06, 8.104, 4.732], [3.709, 5.264, 12.511], [13.032, 0.001, 2.743], [10.051, 9.339, 11.818], [12.815, 0.932, 11.773]], "Se": [[10.391, 11.945, 11.937], [1.75, 10.667, 1.892], [9.031, 8.07, 6.67], [3.364, 12.465, 5.531], [3.004, 1.86, 10.386], [2.626, 8.82, 8.407], [5.192, 1.936, 0.033], [11.128, 12.037, 3.754], [12.014, 9.153, 0.038], [2.787, 12.216, 12.077], [5.882, 4.608, 11.178], [8.133, 9.438, 0.091], [7.393, 4.548, 6.722], [4.535, 4.837, 3.672], [9.669, 5.921, 13.214], [6.641, 10.2, 9.169], [0.102, 7.16, 10.79], [9.53, 12.054, 8.129], [2.221, 5.1, 8.664], [12.505, 7.603, 7.153], [1.19, 12.55, 8.987], [2.511, 2.635, 6.217], [1.875, 6.441, 5.408], [0.767, 10.277, 5.417], [7.018, 11.39, 5.41], [4.47, 9.325, 0.117], [12.564, 2.016, 4.423]], "Si": [[2.142, 7.074, 9.785], [3.083, 8.82, 1.832], [7.057, 8.313, 7.992], [5.53, 13.071, 5.893], [6.088, 13.317, 0.281], [3.202, 6.679, 3.589], [3.498, 11.327, 0.577], [7.325, 11.767, 7.646], [8.674, 6.037, 7.861], [3.495, 1.153, 4.779], [8.443, 7.421, 1.059]]}}, "structure_relaxed_by_dft": {"cubic_cell_side_angstrom": 13.461, "positions_angstrom": {"Ge": [[7.05, 5.613, 3.625], [6.954, 4.337, 12.364], [0.088, 9.223, 7.658], [5.349, 1.701, 10.563], [8.07, 1.774, 10.321], [9.557, 1.077, 8.392], [11.554, 11.383, 5.985], [1.569, 3.961, 10.688], [8.584, 13.362, 11.968], [9.294, 3.3, 5.762]], "S": [[5.734, 1.343, 4.72], [6.508, 12.339, 11.867], [2.682, 1.585, 2.781], [5.744, 13.309, 7.973], [3.426, 7.208, 10.977], [8.889, 3.529, 11.481], [4.355, 8.67, 3.711], [2.489, 7.014, 1.633], [8.182, 0.517, 0.725], [9.66, 7.739, 3.594], [10.671, 5.254, 8.717], [7.682, 6.799, 9.699], [5.534, 7.493, 6.815], [4.944, 12.752, 1.619], [6.863, 6.812, 1.691], [8.927, 1.151, 6.225]], "Sb": [[8.792, 3.565, 3.131], [13.361, 0.002, 6.566], [1.39, 3.373, 3.9], [0.695, 9.556, 11.573], [11.173, 5.223, 2.566], [12.645, 11.007, 9.484], [12.531, 3.748, 11.656], [13.047, 3.593, 1.033], [12.152, 1.788, 8.433], [13.351, 7.997, 4.41], [11.69, 4.034, 6.732], [11.478, 1.248, 0.911], [1.858, 1.088, 12.551], [7.3, 7.981, 4.843], [3.637, 5.032, 12.04], [12.989, 13.368, 2.94], [10.293, 9.339, 12.368], [12.57, 0.871, 11.75]], "Se": [[10.494, 11.934, 12.174], [2.071, 10.733, 1.888], [8.962, 8.079, 6.963], [3.46, 12.401, 5.275], [2.34, 1.789, 10.092], [2.362, 8.71, 8.201], [5.279, 2.17, 13.08], [10.945, 12.104, 3.712], [12.569, 9.64, 0.134], [2.922, 12.237, 11.934], [5.41, 4.243, 10.273], [8.602, 9.7, 0.774], [7.538, 4.433, 6.979], [4.724, 4.871, 3.788], [10.202, 6.29, 0.393], [6.436, 10.061, 9.276], [13.238, 7.312, 10.557], [9.227, 12.138, 8.747], [1.651, 5.008, 8.545], [12.325, 7.384, 6.664], [1.193, 12.256, 8.527], [2.63, 2.594, 6.108], [1.898, 6.531, 5.21], [0.524, 10.353, 5.512], [7.169, 11.394, 5.606], [4.785, 9.482, 0.048], [12.478, 2.209, 4.237]], "Si": [[1.813, 7.015, 9.578], [3.445, 8.916, 1.781], [6.942, 8.149, 8.168], [5.567, 13.002, 5.854], [6.22, 0.125, 0.111], [3.448, 6.734, 3.567], [3.711, 11.458, 0.457], [7.181, 11.733, 7.879], [8.798, 5.925, 8.1], [3.582, 1.144, 4.663], [8.832, 7.631, 1.659]]}}, "run_times": ["a learned potential's quench at 0.5 K/ps in LAMMPS, 4 melts to a run, 4 runs (399 to 401 atoms): 5,772 to 7,921 s each on 4 vCPUs (AMD EPYC).", "a learned potential's quench of 6 small cells in LAMMPS (80 atoms): 246 s on 4 vCPUs (AMD EPYC).", "r²SCAN-D3 relaxation, 6 runs (80 to 83 atoms): 152 to 400 s each on 16 vCPUs (Intel Xeon).", "r²SCAN-D3 single point, 6 runs (80 to 83 atoms): 10 to 37 s each on 16 vCPUs (Intel Xeon).", "HSE06 single point, 6 runs (80 to 83 atoms): 38 to 71 s each on 16 vCPUs (Intel Xeon)."]}